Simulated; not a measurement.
{"material": "I-42d SiO₂(001) on P-4m2 CdZnTe₂(100) [zincblende (110)]", "family": "junctions of semiconductors and insulators", "design": {"substrate": "CdZnTe2", "film": "SiO2 I-42d", "fit": 1}, "method": "One abrupt interface between two stoichiometric slabs in vacuum, at 0 K, with the film strained to the substrate. Indices are on the axes of each space group's standard setting. Each crystal was relaxed beforehand in r²SCAN+rVV10 in VASP. The learned potential PET-MAD ranked its faces and endings, and with D3 chose the arrangement, and but for magnetic metals and some other magnets set the film's thinning and inner displacements and each slab's far face, which DFT holds as they are. r²SCAN+rVV10 in our DFT code (PAW, 480 eV, dipole correction) relaxed up to 6 Å on each side of the interface, and the same atoms of each slab alone, for up to three pairs of endings. The values are those of the pair with the highest work of separation less the cost of its two cuts, which is the potential's less what the bare slabs gain in DFT. That pair's bare film is then compared, by its shape, with a table, made once beforehand, of the substrates that this library's calculations relaxed for the same cut of its face. Here the most like of them lies clearly above the lowest in a cell that tiles this one, of those with no more paired anions. So the film is also started from that lowest slab, strained to fit, and relaxed and run in the same way as the search's. It ends 1.12 J/m² lower, so the work of separation, the film's bare levels and the dipole are that film's. The field that carries the film's band edges to the interface in the joined cell is still fitted with the search's own film. Band edges are those of the unstrained bulk crystals in HSE06, plus any spin–orbit shift, lined up by the atoms' potentials in each slab's middle, and followed to the interface along any field there. The spin–orbit shifts of CdZnTe₂ are from r²SCAN in VASP.", "check_against_measurements": {"summary": "The valence offsets were compared with published measurements on 103 pairs, whatever face was measured, and the conduction offsets on 40, many of them derived from measured gaps. They were 0.91 and 0.93 eV off (root mean square). Half of the valence offsets were within 0.38 eV, but 19 missed by over 1 eV, and the worst by 3.9 eV. Sorted afterwards, those with a face that is said to be made neutral by a partly filled plane, or with a warning of a field, did no better than predicting no change, and those with a gap of over 6 eV were about 1.2 eV off. The work and the dipole are unchecked. About a fifth of the library was added after this comparison: most of its magnets, ordered alloys and semimetals, every crystal of over 24 atoms, and those with Pr, Nd or a noble gas.", "properties": {"valence offset": {"bar": "missed, with a mean error in a change of 0.92 eV, against a bar of 0.35 and 1.76 for predicting no change", "least_change_taken_as_resolved": "0.95 eV"}, "conduction offset": {"bar": "missed, with a mean error in a change of 0.70 eV, against a bar of 0.35 and 1.42 for predicting no change", "least_change_taken_as_resolved": "0.95 eV"}}}, "known_limit": "Our DFT code often warns that a k-mesh, which is shifted off Γ, lacks the crystal's symmetry. For 107 bulk crystals with that warning, the HSE06 gaps were within 0.1 eV of VASP's. Its effect on the slabs is untested.", "warnings": ["Under this face, CdZnTe₂'s ordered cell has planes with unlike shares of Cd and Zn, where a random alloy's are alike. So its bare levels and the values belong to this ordering and ending, and needn't be the alloy's.", "CdZnTe₂ is a small ordered cell, which stands for a crystal whose mixed atoms are usually disordered. Its gap and band edges may differ from a random one's by a few tenths of an eV.", "Nothing tests how far the two crystals would react in time, or whether this interface could be grown. Other faces, endings or oxygen contents can give very different values."], "caution": "Some of these results are doubtful; see the notes after them.", "substrate": {"formula": "CdZnTe2", "space_group": "P-4m2", "lattice_lengths_A": [4.431, 4.431, 6.381], "face": "(100)", "cells_in_the_ending": 1, "outer_planes_before_relaxing": "ZnTe, CdTe at 2.2 Å", "on_the_relaxed_bare_face": "each element's outermost atom lies at a depth of 0.0 Å for Te, 0.8 Å for Zn and 2.3 Å for Cd", "hse06_gap_eV": 1.53, "r2scan_rvv10_gap_without_spin_orbit_coupling_eV": 1.36, "spin_orbit_coupling_included": true, "bare_ionisation_energy_eV": 5.42, "bare_electron_affinity_eV": 3.89}, "film": {"formula": "SiO2", "space_group": "I-42d", "lattice_lengths_A": [4.886, 4.886, 7.298], "face": "(001)", "cells_in_the_ending": 1, "outer_planes_before_relaxing": "O, Si at 0.9 Å, O₂ at 1.8 Å, Si at 2.7 Å (the cut goes through a plane of O₂, and leaves it partly filled, with O)", "on_the_relaxed_bare_face": "each element's outermost atom lies at a depth of 0.0 Å for O and 1.1 Å for Si", "note": "The lattice lengths are the unstrained crystal's, and the bare levels the strained film's.", "hse06_gap_eV": 7.83, "r2scan_rvv10_gap_without_spin_orbit_coupling_eV": 6.53, "spin_orbit_coupling_included": false, "bare_ionisation_energy_eV": 9.79, "bare_electron_affinity_eV": 1.96}, "fit": "6 cells of SiO₂(001) on 5 of CdZnTe₂(100), with [2-10] along [02-1], in 141.3 Å² and 280 atoms; the film is strained by +1.4% and −2.7% in the plane and +0.3% along its normal", "values": {"valence_offset_eV": null, "conduction_offset_eV": null, "work_of_separation_J_per_m2": null, "shortest_distance_across_A": 1.8, "interface_dipole_eV": null, "alignment": null}, "standard_errors": {}, "definitions": {"valence_offset_eV": "The film's valence edge less the substrate's.", "conduction_offset_eV": "The film's conduction edge less the substrate's.", "work_of_separation_J_per_m2": "The energy to part the interface into two relaxed slabs, with the film still strained.", "shortest_distance_across_A": "The shortest distance between an atom of the substrate and one of the film.", "interface_dipole_eV": "How far joining raises the film's levels against the substrate's, from where a common vacuum level puts them."}, "search": ["CdZnTe₂ ends, before relaxing and in one cell of its face, in ZnTe, CdTe at 2.2 Å", "SiO₂ ends, before relaxing and in one cell of its face, in O, Si at 0.9 Å, O₂ at 1.8 Å, Si at 2.7 Å (the cut goes through a plane of O₂, and leaves it partly filled, with O)", "CdZnTe₂'s indices are on its ordered cell's axes, and its (100) is the (110) face of its parent zincblende"], "other_endings": ["with CdZnTe₂ ending in CdTe, ZnTe at 2.2 Å, the search's own cells rank 0.09 J/m² behind in the same DFT, and that pair was taken no further"], "bonding": "shortest distance across 1.80 Å (O–Zn, the film's atom first); contacts within 1.17 times their covalent radii and 0.7 Å of both atoms' shortest: O–Zn 2.8 per nm² at 1.80–1.92 Å, Si–Te 2.8 per nm² at 2.50–2.70 Å", "structure": {"cell_A": [[-8.861, 6.381, 0.0], [-4.431, -12.761, 0.0], [0.0, 0.0, 53.76]], "symbols": "Cd Te Zn Te Cd Te Zn Te Cd Te Zn Te Cd Te Zn Te Cd Te Zn Te Cd Te Zn Te Cd Te Zn Te Cd Te Zn Te Cd Te Zn Te Cd Te Zn Te Cd Te Zn Te Cd Te Zn Te Cd Te Zn Te Cd Te Zn Te Cd Te Zn Te Cd Te Zn Te Cd Te Zn Te Cd Te Zn Te Cd Te Zn Te Cd Te Zn Te Cd Te Zn Te Cd Te Zn Te Cd Te Zn Te Cd Te Zn Te Cd Te Zn Te O Si O O Si O O Si O O Si O O Si O O Si O O Si O O Si O O Si O O Si O O Si O O Si O O Si O O Si O O Si O O Si O O Si O O Si O O Si O O Si O O Si O O Si O O Si O O Si O O Si O O Si O O Si O O Si O O Si O O Si O O Si O O Si O O Si O O Si O O Si O O Si O O Si O O Si O O Si O O Si O O Si O O Si O O Si O O Si O O Si O O Si O O Si O O Si O O Si O O Si O O Si O O Si O O Si O O Si O O Si O O Si O O Si O O Si O O Si O O Si O", "substrate_atoms": 100, "positions_from_the_learned_potential_A": [[-8.86, -6.84, 8.09], [-6.65, -1.92, 7.37], [-6.65, -3.15, 9.68], [-8.86, -4.63, 9.73], [-8.86, -6.38, 11.94], [-6.65, -1.73, 11.94], [-6.65, -3.19, 14.15], [-8.86, -4.65, 14.15], [-8.86, -6.38, 16.37], [-6.65, -1.73, 16.37], [-6.65, -3.19, 18.58], [-8.86, -4.65, 18.58], [-8.86, -6.38, 20.8], [-6.65, -1.73, 20.8], [-6.63, -3.24, 22.98], [-8.87, -4.67, 23.03], [-8.76, -6.06, 25.49], [-6.59, -1.85, 25.19], [-6.29, -3.03, 27.6], [-8.44, -4.57, 27.85], [-8.86, -0.46, 8.09], [-6.65, 4.46, 7.37], [-6.65, 3.23, 9.68], [-8.86, 1.75, 9.73], [-8.86, 0.0, 11.94], [-6.65, 4.65, 11.94], [-6.65, 3.19, 14.15], [-8.86, 1.73, 14.15], [-8.86, 0.0, 16.37], [-6.65, 4.65, 16.37], [-6.65, 3.19, 18.58], [-8.86, 1.73, 18.58], [-8.86, 0.0, 20.8], [-6.65, 4.65, 20.8], [-6.62, 3.22, 23.03], [-8.84, 1.75, 23.02], [-8.78, -0.12, 25.16], [-10.91, -7.99, 25.18], [-7.2, 3.29, 27.26], [-8.85, 1.32, 27.47], [-4.43, -6.84, 8.09], [-2.22, -1.92, 7.37], [-2.22, -3.15, 9.68], [-4.43, -4.63, 9.73], [-4.43, -6.38, 11.94], [-2.22, -1.73, 11.94], [-2.22, -3.19, 14.15], [-4.43, -4.65, 14.15], [-4.43, -6.38, 16.37], [-2.22, -1.73, 16.37], [-2.22, -3.19, 18.58], [-4.43, -4.65, 18.58], [-4.43, -6.38, 20.8], [-2.22, -1.73, 20.8], [-2.22, -3.19, 23.0], [-4.42, -4.69, 23.05], [-4.45, -6.51, 25.23], [-2.27, -1.59, 25.13], [-1.84, -3.56, 26.7], [-4.11, -4.65, 27.45], [-4.43, -0.46, 8.09], [-6.65, -8.3, 7.37], [-6.65, -9.53, 9.68], [-4.43, 1.75, 9.73], [-4.43, 0.0, 11.94], [-6.65, -8.11, 11.94], [-6.65, -9.57, 14.15], [-4.43, 1.73, 14.15], [-4.43, 0.0, 16.37], [-6.65, -8.11, 16.37], [-6.65, -9.57, 18.58], [-4.43, 1.73, 18.58], [-4.43, 0.0, 20.8], [-6.65, -8.11, 20.8], [-6.7, -9.58, 23.01], [-4.45, 1.68, 23.08], [-4.61, 0.11, 25.47], [-6.79, -8.05, 25.16], [-7.34, -9.28, 27.49], [-4.97, 1.73, 27.75], [-8.86, 5.92, 8.09], [-11.08, -1.92, 7.37], [-11.08, -3.15, 9.68], [-4.43, -11.01, 9.73], [0.0, 0.0, 11.94], [-11.08, -1.73, 11.94], [-11.08, -3.19, 14.15], [-4.43, -11.03, 14.15], [0.0, 0.0, 16.37], [-11.08, -1.73, 16.37], [-11.08, -3.19, 18.58], [-4.43, -11.03, 18.58], [0.0, 0.0, 20.8], [-11.08, -1.73, 20.8], [-11.13, -3.3, 22.9], [-4.49, -11.07, 23.04], [-8.79, 6.28, 25.26], [-11.07, -1.78, 25.0], [-11.81, -2.85, 27.22], [-5.01, -10.77, 27.23], [-2.4, -0.59, 46.39], [-3.34, 0.25, 45.55], [-4.87, -0.09, 45.23], [-9.6, 3.65, 44.65], [-8.2, 4.24, 44.07], [-3.92, -2.74, 43.57], [-5.6, -11.55, 42.79], [-4.54, -12.64, 42.27], [-0.82, -1.0, 41.34], [-3.43, -1.22, 41.43], [-2.16, -1.12, 40.45], [-2.23, 0.19, 39.52], [-2.1, -2.43, 39.52], [-3.27, 1.01, 38.6], [-4.14, -0.0, 37.68], [-9.04, 4.14, 37.69], [-7.7, 4.2, 36.79], [-3.34, -3.0, 35.86], [-5.42, -12.0, 35.86], [-8.81, 6.32, 34.93], [-0.78, -1.17, 34.12], [-3.47, -1.17, 34.06], [-2.1, -1.3, 33.22], [-2.05, -0.1, 32.14], [-2.05, -2.71, 32.44], [-3.04, 0.73, 31.21], [-3.98, -0.24, 30.31], [-8.92, 4.28, 30.78], [-8.0, 5.03, 29.68], [-12.86, -6.17, 29.94], [-4.62, -6.97, 46.39], [-5.56, -6.13, 45.55], [-7.08, -6.47, 45.23], [-11.81, -2.73, 44.65], [-10.42, -2.14, 44.07], [-6.14, -9.12, 43.57], [-3.39, -5.17, 42.79], [-2.33, -6.26, 42.27], [-3.03, -7.38, 41.34], [-5.64, -7.6, 41.43], [-4.38, -7.5, 40.45], [-4.45, -6.19, 39.52], [-4.31, -8.81, 39.52], [-5.48, -5.37, 38.6], [-6.35, -6.38, 37.68], [-11.26, -2.24, 37.69], [-9.91, -2.18, 36.79], [-5.55, -9.38, 35.86], [-3.2, -5.62, 35.86], [-11.02, -0.06, 34.93], [-3.04, -7.4, 34.01], [-5.71, -7.51, 34.11], [-4.39, -7.71, 33.22], [-4.6, -6.77, 31.93], [-4.24, -9.23, 32.71], [-5.43, -5.56, 31.28], [-6.31, -6.07, 30.03], [-11.09, -2.03, 31.18], [-10.45, -1.36, 29.85], [-2.18, -6.21, 29.93], [-6.83, -2.72, 46.39], [-7.77, -1.88, 45.55], [-9.3, -2.22, 45.23], [-5.17, -4.86, 44.65], [-3.77, -4.27, 44.07], [-8.35, -4.87, 43.57], [-5.6, -0.92, 42.79], [-4.54, -2.01, 42.27], [-5.25, -3.12, 41.34], [-7.86, -3.35, 41.43], [-6.59, -3.25, 40.45], [-6.66, -1.94, 39.52], [-6.53, -4.56, 39.52], [-7.7, -1.12, 38.6], [-8.57, -2.13, 37.68], [-4.61, -4.36, 37.69], [-3.27, -4.31, 36.79], [-7.77, -5.13, 35.86], [-5.42, -1.37, 35.86], [-4.38, -2.18, 34.93], [-5.28, -3.04, 33.89], [-7.93, -3.36, 33.95], [-6.61, -3.36, 33.02], [-6.86, -2.36, 31.76], [-6.36, -4.82, 32.36], [-7.72, -1.11, 31.16], [-8.82, -1.44, 30.02], [-4.27, -4.59, 30.7], [-2.99, -4.86, 29.75], [-5.55, -1.58, 28.56], [-9.05, 1.54, 46.39], [-9.99, 2.37, 45.55], [-2.65, -4.34, 45.23], [-7.38, -0.6, 44.65], [-5.99, -0.01, 44.07], [-10.57, -0.62, 43.57], [-7.82, 3.34, 42.79], [-6.76, 2.24, 42.27], [-7.47, 1.13, 41.34], [-10.07, 0.91, 41.43], [-8.81, 1.01, 40.45], [-8.88, 2.32, 39.52], [-8.74, -0.31, 39.52], [-9.91, 3.13, 38.6], [-1.92, -4.26, 37.68], [-6.82, -0.11, 37.69], [-5.48, -0.06, 36.79], [-9.98, -0.87, 35.86], [-7.63, 2.88, 35.86], [-6.59, 2.07, 34.93], [-7.5, 1.14, 34.0], [-10.15, 0.93, 34.0], [-8.81, 0.9, 33.1], [-9.01, 1.96, 31.9], [-8.55, -0.52, 32.4], [-9.91, 3.15, 31.29], [-1.96, -3.65, 30.0], [-6.62, -0.08, 30.5], [-5.37, -0.33, 29.49], [-8.21, 4.63, 28.16], [-9.05, -9.1, 46.39], [-9.99, -8.26, 45.55], [-7.08, 4.16, 45.23], [-2.95, 1.52, 44.65], [-5.99, -10.65, 44.07], [-6.14, 1.51, 43.57], [-7.82, -7.3, 42.79], [-6.76, -8.39, 42.27], [-7.47, -9.5, 41.34], [-5.64, 3.03, 41.43], [-4.38, 3.13, 40.45], [-8.88, -8.32, 39.52], [-4.31, 1.82, 39.52], [-9.91, -7.5, 38.6], [-6.35, 4.25, 37.68], [-6.82, -10.74, 37.69], [-5.48, -10.69, 36.79], [-5.55, 1.25, 35.86], [-7.63, -7.75, 35.86], [-6.59, -8.56, 34.93], [-7.43, -9.52, 33.93], [-5.64, 2.92, 33.92], [-4.3, 2.97, 33.0], [-8.92, -8.67, 31.86], [-4.0, 1.63, 32.13], [-9.86, -7.53, 31.23], [-10.87, -8.03, 30.08], [-6.44, -11.25, 30.2], [-4.9, -11.27, 29.69], [-7.69, -7.88, 28.65], [-11.26, -4.84, 46.39], [-12.2, -4.01, 45.55], [-4.87, -10.72, 45.23], [-9.6, -6.98, 44.65], [-8.2, -6.39, 44.07], [-8.35, 5.76, 43.57], [-10.03, -3.04, 42.79], [-8.98, -4.14, 42.27], [-9.68, -5.25, 41.34], [-12.29, -5.47, 41.43], [-11.02, -5.37, 40.45], [-11.09, -4.06, 39.52], [-10.96, -6.69, 39.52], [-12.13, -3.25, 38.6], [-4.14, -10.64, 37.68], [-9.04, -6.49, 37.69], [-7.7, -6.44, 36.79], [-7.77, 5.51, 35.86], [-9.85, -3.5, 35.86], [-8.81, -4.31, 34.93], [-9.69, -5.33, 34.06], [-12.37, -5.49, 33.98], [-10.99, -5.56, 33.15], [-11.1, -4.45, 31.99], [-10.8, -6.97, 32.43], [-12.05, -3.25, 31.54], [-4.11, -10.0, 30.26], [-8.86, -6.42, 30.59], [-7.74, -6.5, 29.41], [-10.86, -2.03, 28.5]], "relaxed_positions_A": [[-8.86, -6.84, 8.09], [-6.65, -1.92, 7.37], [-6.65, -3.15, 9.68], [-8.86, -4.63, 9.73], [-8.86, -6.38, 11.94], [-6.65, -1.73, 11.94], [-6.65, -3.19, 14.15], [-8.86, -4.65, 14.15], [-8.86, -6.38, 16.37], [-6.65, -1.73, 16.37], [-6.65, -3.19, 18.58], [-8.86, -4.65, 18.58], [-8.86, -6.38, 20.8], [-6.65, -1.73, 20.8], [-6.63, -3.23, 22.97], [-8.87, -4.67, 23.03], [-8.75, -6.04, 25.5], [-6.59, -1.84, 25.19], [-6.31, -3.01, 27.59], [-8.48, -4.56, 27.87], [-8.86, -0.46, 8.09], [-6.65, 4.46, 7.37], [-6.65, 3.23, 9.68], [-8.86, 1.75, 9.73], [-8.86, 0.0, 11.94], [-6.65, 4.65, 11.94], [-6.65, 3.19, 14.15], [-8.86, 1.73, 14.15], [-8.86, 0.0, 16.37], [-6.65, 4.65, 16.37], [-6.65, 3.19, 18.58], [-8.86, 1.73, 18.58], [-8.86, 0.0, 20.8], [-6.65, 4.65, 20.8], [-6.61, 3.22, 23.02], [-8.84, 1.75, 23.02], [-8.77, -0.09, 25.18], [-10.9, -8.0, 25.19], [-7.24, 3.28, 27.23], [-8.87, 1.31, 27.52], [-4.43, -6.84, 8.09], [-2.22, -1.92, 7.37], [-2.22, -3.15, 9.68], [-4.43, -4.63, 9.73], [-4.43, -6.38, 11.94], [-2.22, -1.73, 11.94], [-2.22, -3.19, 14.15], [-4.43, -4.65, 14.15], [-4.43, -6.38, 16.37], [-2.22, -1.73, 16.37], [-2.22, -3.19, 18.58], [-4.43, -4.65, 18.58], [-4.43, -6.38, 20.8], [-2.22, -1.73, 20.8], [-2.22, -3.19, 23.0], [-4.42, -4.7, 23.07], [-4.42, -6.54, 25.23], [-2.28, -1.59, 25.15], [-1.86, -3.56, 26.73], [-4.13, -4.67, 27.47], [-4.43, -0.46, 8.09], [-6.65, -8.3, 7.37], [-6.65, -9.53, 9.68], [-4.43, 1.75, 9.73], [-4.43, 0.0, 11.94], [-6.65, -8.11, 11.94], [-6.65, -9.57, 14.15], [-4.43, 1.73, 14.15], [-4.43, 0.0, 16.37], [-6.65, -8.11, 16.37], [-6.65, -9.57, 18.58], [-4.43, 1.73, 18.58], [-4.43, 0.0, 20.8], [-6.65, -8.11, 20.8], [-6.71, -9.58, 23.0], [-4.45, 1.67, 23.1], [-4.62, 0.12, 25.49], [-6.79, -8.03, 25.16], [-7.32, -9.26, 27.49], [-4.96, 1.74, 27.78], [-8.86, 5.92, 8.09], [-11.08, -1.92, 7.37], [-11.08, -3.15, 9.68], [-4.43, -11.01, 9.73], [0.0, 0.0, 11.94], [-11.08, -1.73, 11.94], [-11.08, -3.19, 14.15], [-4.43, -11.03, 14.15], [0.0, 0.0, 16.37], [-11.08, -1.73, 16.37], [-11.08, -3.19, 18.58], [-4.43, -11.03, 18.58], [0.0, 0.0, 20.8], [-11.08, -1.73, 20.8], [-11.14, -3.31, 22.89], [-4.5, -11.08, 23.05], [-8.78, 6.25, 25.26], [-11.04, -1.79, 25.0], [-11.77, -2.87, 27.21], [-5.0, -10.78, 27.23], [-2.4, -0.59, 46.38], [-3.34, 0.24, 45.54], [-4.86, -0.09, 45.21], [-9.59, 3.65, 44.64], [-8.2, 4.24, 44.06], [-3.92, -2.75, 43.55], [-5.59, -11.55, 42.77], [-4.54, -12.65, 42.26], [-0.81, -1.0, 41.33], [-3.42, -1.22, 41.42], [-2.15, -1.12, 40.44], [-2.22, 0.19, 39.5], [-2.09, -2.44, 39.5], [-3.26, 1.0, 38.58], [-4.13, -0.01, 37.67], [-9.03, 4.14, 37.68], [-7.69, 4.19, 36.78], [-3.33, -3.0, 35.84], [-5.41, -12.01, 35.84], [-8.8, 6.32, 34.92], [-0.78, -1.17, 34.11], [-3.46, -1.17, 34.06], [-2.09, -1.31, 33.21], [-2.04, -0.11, 32.13], [-2.04, -2.72, 32.44], [-3.04, 0.73, 31.2], [-3.98, -0.25, 30.31], [-8.89, 4.27, 30.79], [-8.0, 5.03, 29.68], [-12.86, -6.18, 29.96], [-4.61, -6.97, 46.38], [-5.55, -6.14, 45.54], [-7.08, -6.47, 45.21], [-11.8, -2.73, 44.64], [-10.41, -2.14, 44.06], [-6.13, -9.13, 43.55], [-3.38, -5.17, 42.77], [-2.32, -6.27, 42.26], [-3.03, -7.38, 41.33], [-5.64, -7.6, 41.42], [-4.37, -7.5, 40.44], [-4.44, -6.19, 39.5], [-4.3, -8.82, 39.5], [-5.48, -5.38, 38.58], [-6.35, -6.39, 37.67], [-11.25, -2.24, 37.68], [-9.91, -2.19, 36.78], [-5.55, -9.38, 35.84], [-3.2, -5.63, 35.84], [-11.02, -0.06, 34.92], [-3.03, -7.4, 34.0], [-5.7, -7.51, 34.11], [-4.39, -7.71, 33.2], [-4.62, -6.79, 31.91], [-4.23, -9.24, 32.71], [-5.43, -5.56, 31.28], [-6.31, -6.05, 30.02], [-11.08, -2.03, 31.19], [-10.45, -1.33, 29.87], [-2.17, -6.19, 29.99], [-6.83, -2.72, 46.38], [-7.77, -1.88, 45.54], [-9.29, -2.22, 45.21], [-5.16, -4.86, 44.64], [-3.77, -4.27, 44.06], [-8.35, -4.87, 43.55], [-5.59, -0.92, 42.77], [-4.54, -2.01, 42.26], [-5.24, -3.13, 41.33], [-7.85, -3.35, 41.42], [-6.58, -3.25, 40.44], [-6.65, -1.94, 39.5], [-6.52, -4.56, 39.5], [-7.69, -1.12, 38.58], [-8.56, -2.13, 37.67], [-4.6, -4.37, 37.68], [-3.26, -4.31, 36.78], [-7.76, -5.13, 35.84], [-5.41, -1.37, 35.84], [-4.37, -2.19, 34.92], [-5.28, -3.04, 33.89], [-7.92, -3.36, 33.95], [-6.6, -3.36, 33.01], [-6.86, -2.36, 31.75], [-6.36, -4.83, 32.37], [-7.71, -1.11, 31.16], [-8.82, -1.43, 30.02], [-4.27, -4.58, 30.72], [-3.0, -4.85, 29.75], [-5.58, -1.59, 28.59], [-9.04, 1.53, 46.38], [-9.98, 2.37, 45.54], [-2.65, -4.35, 45.21], [-7.37, -0.61, 44.64], [-5.98, -0.02, 44.06], [-10.56, -0.62, 43.55], [-7.81, 3.34, 42.77], [-6.75, 2.24, 42.26], [-7.46, 1.13, 41.33], [-10.07, 0.9, 41.42], [-8.8, 1.0, 40.44], [-8.87, 2.31, 39.5], [-8.74, -0.31, 39.5], [-9.91, 3.13, 38.58], [-1.92, -4.26, 37.67], [-6.82, -0.11, 37.68], [-5.48, -0.06, 36.78], [-9.98, -0.88, 35.84], [-7.63, 2.88, 35.84], [-6.59, 2.07, 34.92], [-7.5, 1.14, 33.99], [-10.14, 0.93, 34.0], [-8.81, 0.9, 33.09], [-9.01, 1.94, 31.88], [-8.55, -0.54, 32.41], [-9.9, 3.14, 31.27], [-1.96, -3.63, 29.99], [-6.62, -0.06, 30.52], [-5.37, -0.32, 29.49], [-8.23, 4.63, 28.16], [-9.04, -9.1, 46.38], [-9.98, -8.26, 45.54], [-7.08, 4.16, 45.21], [-2.94, 1.52, 44.64], [-5.98, -10.65, 44.06], [-6.13, 1.51, 43.55], [-7.81, -7.3, 42.77], [-6.75, -8.39, 42.26], [-7.46, -9.51, 41.33], [-5.64, 3.03, 41.42], [-4.37, 3.13, 40.44], [-8.87, -8.32, 39.5], [-4.3, 1.82, 39.5], [-9.91, -7.5, 38.58], [-6.35, 4.25, 37.67], [-6.82, -10.75, 37.68], [-5.48, -10.7, 36.78], [-5.55, 1.25, 35.84], [-7.63, -7.75, 35.84], [-6.59, -8.57, 34.92], [-7.43, -9.52, 33.92], [-5.63, 2.92, 33.92], [-4.3, 2.97, 32.99], [-8.92, -8.67, 31.85], [-4.0, 1.62, 32.13], [-9.86, -7.53, 31.23], [-10.86, -8.01, 30.06], [-6.44, -11.24, 30.21], [-4.9, -11.27, 29.68], [-7.7, -7.89, 28.69], [-11.26, -4.85, 46.38], [-12.2, -4.01, 45.54], [-4.86, -10.73, 45.21], [-9.59, -6.99, 44.64], [-8.2, -6.4, 44.06], [-8.35, 5.76, 43.55], [-10.02, -3.05, 42.77], [-8.97, -4.14, 42.26], [-9.67, -5.25, 41.33], [-12.28, -5.48, 41.42], [-11.02, -5.38, 40.44], [-11.08, -4.07, 39.5], [-10.95, -6.69, 39.5], [-12.12, -3.25, 38.58], [-4.13, -10.64, 37.67], [-9.03, -6.49, 37.68], [-7.69, -6.44, 36.78], [-7.76, 5.5, 35.84], [-9.84, -3.5, 35.84], [-8.8, -4.31, 34.92], [-9.68, -5.34, 34.06], [-12.36, -5.48, 33.97], [-10.98, -5.56, 33.14], [-11.09, -4.46, 31.98], [-10.8, -6.99, 32.43], [-12.04, -3.25, 31.53], [-4.1, -10.0, 30.25], [-8.85, -6.41, 30.61], [-7.75, -6.49, 29.41], [-10.9, -1.97, 28.51]], "largest_force_eV_per_A": 0.078}, "notes_on_the_results": {"warnings": ["The slab of SiO₂ carries a field. The values are less sure for that.", "SiO₂'s bare levels, and so the dipole, are those of its partly filled plane, and may be far from a real surface's. So may the line-up, where the crystals hardly bond.", "The joined cell has rearranged, moving an atom of O in SiO₂ by 2.1 Å, and another search could end elsewhere.", "Alone, the slab of SiO₂ has rearranged, moving an atom of O by 2.5 Å. Its bare levels are that slab's, and the work is measured against it.", "The joined cell is the search's own, and wasn't started again from the lower bare film, so it may not be the lowest. A lower one would have a higher work, and could have another line-up and dipole.", "The comparison with measurements had each search's own bare slabs and joined cell, so it doesn't test a work that is found this way."], "why_null": "Values of valence_offset_eV, conduction_offset_eV, work_of_separation_J_per_m2, interface_dipole_eV and alignment that aren't known to be sound are left out."}, "run_times": ["structure search with the learned potential PET-MAD and D3 (280 atoms): 1,347 s on 16 vCPUs (AMD EPYC).", "r²SCAN+rVV10 potentials and edges of a bulk crystal in our DFT code, 2 runs (4 to 6 atoms): 5 to 6 s each on 16 vCPUs (AMD EPYC).", "HSE06 band edges of a bulk crystal in our DFT code, 2 runs (4 to 6 atoms): 8 s each on 16 vCPUs (AMD EPYC).", "r²SCAN+rVV10 relaxation of a slab in our DFT code, 5 runs (100 to 280 atoms): 88 to 1,759 s each on 16 vCPUs (AMD EPYC).", "r²SCAN+rVV10 single point of a slab in our DFT code, 5 runs (100 to 280 atoms): 110 to 538 s each on 16 vCPUs (AMD EPYC, Intel Xeon).", "r²SCAN+rVV10 relaxation of the film that starts from the table's slab in our DFT code (180 atoms): 542 s on 16 vCPUs (Intel Xeon).", "r²SCAN+rVV10 single point of the film that starts from the table's slab in our DFT code (180 atoms): 95 s on 16 vCPUs (Intel Xeon).", "HSE06 band edges of CdZnTe₂, at listed points and over the zone, in our DFT code (4 atoms): 14 s on 16 vCPUs (Intel Xeon).", "HSE06 band edges of SiO₂, at listed points and over the zone, in our DFT code (6 atoms): 9 s on 16 vCPUs (AMD EPYC)."]}